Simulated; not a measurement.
{"interface": "coincidence interface of Mo(110) with Ru(0001)", "series": ["Clean interfaces of Mo(110) with liners and caps", "Clean interfaces of conductors with Ru(0001)"], "method": "Plane-wave PAW r²SCAN in our DFT code, at 0 K, with a smooth cutoff centred on 450 eV. The cell is a superlattice of 154 atoms and 105 Å², with no vacuum. The wire, Mo, has its own lattice, and its partner is strained to fit. The atoms and the period were relaxed with 3×2 k-points in the plane and 0.25 eV of Gaussian smearing. The works are from single points with 5×4 k-points and 0.2 eV, extrapolated to no smearing, each with a search for lower electronic states, magnetic ones included. The superlattice's k-points are staggered along z on purpose, for which our DFT code can warn of an asymmetric mesh. A parted cell has 13 Å of vacuum and a dipole correction, and was shaken and relaxed, with the atoms at the superlattice's second interface held. No reconstruction of a bare face was searched for. r²SCAN+rVV10, PBEsol and RPBE are single points on those structures, scaled to their own volumes of Mo.", "search": "The learned potentials PET-MAD-XS and PET-MAD proposed forms of a slab, in two independent searches. They made 72 relaxations and 96 short anneals, over translations of one crystal and over the number of Mo atoms at the interface. DFT's low forms then had 4 anneals of 20 ps on another learned potential. The orientation and the partner's termination were chosen, and not searched. The interface was kept sharp, so mixing and reaction weren't tried. r²SCAN relaxed 5 of the forms. The lowest (on the finer mesh, where several were close), or a more symmetric one within 0.03 eV of it, was closed into the superlattice, whose second interface is as cut. That was relaxed again when shaken, and with the potential's likeliest vacancies and extra Mo atoms. Nothing there was over 0.05 eV lower.", "known_errors": "On the same structures of nine interfaces with small repeats and no magnetic metal, two of them with compound wires, VASP's r²SCAN (with rVV10 for one), on other k-points, gave works of separation within 0.05 J/m², and within 1.4%, of our DFT code's. In 12 interfaces with elemental wires that were drawn at random, and in five on SiO2, further anneals of twice the length, from another seed, found no form over 0.05 eV lower. No conductor's thickness was tested. A real liner is often amorphous, off its formula, oxidised or mixed with the wire, and a small cell has no widely spaced misfit dislocations.", "lab_check": "This sort missed its lab check, of works of adhesion. Differences between pairs were off by 1.35 J/m², or 143% of their measured size. Ours was the weakest of the one to three interfaces that we calculated for a pair. Those are at 0 K, and their bare faces can be far more reactive than real ones, while most measurements were made hot.", "works": {"about": "The work of adhesion parts the two materials, and leaves a perfect face of Mo. It's also the work of separation. The last work parts the wire itself, and leaves its 15 nearest atoms in the cell on the partner, in the nearest minimum.", "work_of_adhesion_J_m2": {"r²SCAN": 4.95, "r²SCAN+rVV10": 5.67, "PBEsol": 5.21, "RPBE": 4.21}, "work_of_parting_within_the_wire_J_m2": {"r²SCAN": 5.99, "r²SCAN+rVV10": 6.69, "PBEsol": 6.22, "RPBE": 5.24}, "weaker_cut_by_the_works_of_separation_and_of_parting": {"between the materials": ["r²SCAN", "r²SCAN+rVV10", "PBEsol", "RPBE"]}}, "r²SCAN": {"surface_cells_of_wire_and_partner": [15, 16], "angle_between_their_shortest_lattice_vectors_deg": 24.7, "wire_strain_percent": 0, "partner_principal_strains_percent": [3.0, 0.9], "wire_thickness_A": 13.3, "partner_thickness_A": 8.6, "wire_atoms_in_a_full_layer": 15, "wire_atoms_added_at_the_interface": 0, "wires_outer_layers": [{"atoms": 15, "spacing_from_the_partners_first_layer_A": 2.27}], "pairs_across_the_interface": {"Mo-Ru": {"shortest_A": 2.43, "within_3.6_A": {"pairs_per_nm2": 51.3, "mean_A": 2.94}}}, "layers": {"the wire's first layer": {"Mo": {"atoms": 15, "bader_charge_e": 0.21, "range_of_heights_A": 0.07}}, "the partner's first layer": {"Ru": {"atoms": 16, "bader_charge_e": -0.21, "range_of_heights_A": 0.16}}, "the wire's middle": {"Mo": {"atoms": 30, "bader_charge_e": 0.0}}, "the partner's middle": {"Ru": {"atoms": 32, "bader_charge_e": 0.01}}}, "work_functions_of_the_bare_faces_eV": {"wire": 4.57, "partner, as strained": 4.93}, "with_more_or_fewer_of_the_wires_atoms": {"about": "These are on the relaxations' mesh, with atoms taken from or given to bulk Mo. The search's slabs have only about 8 Å of the wire, with a free face, and could slide and rebuild. The defects began in the wire's first two layers, and were relaxed with the period and the second interface held, so the two can differ.", "lowest_formation_energy_found_in_the_superlattice_eV": {"vacancy": 1.98, "extra atom": 3.71}, "lowest_slab_found_by_atoms_added_eV": {"-1": 1.86, "0": 0.0, "+1": 3.04}}}, "structure": {"about": "The superlattice's repeat, relaxed in r²SCAN, in Å. The interface is at z = 11.00, with the wire below it, and x is the wire's [-111].", "cell": [[5.457, 7.718, 0.0], [-11.824, 2.573, 0.0], [-0.055, -0.078, 21.991]], "atoms": ["Mo -8.615 3.748 0.947", "Mo -4.970 1.171 0.947", "Mo -4.972 8.897 0.951", "Mo 0.479 1.163 0.951", "Mo -2.238 8.901 0.951", "Mo -1.330 6.322 0.951", "Mo 1.385 6.310 0.951", "Mo 2.296 3.739 0.958", "Mo -2.249 1.165 0.958", "Mo -6.785 6.318 0.963", "Mo 4.116 6.314 0.963", "Mo -3.157 3.752 0.963", "Mo -0.428 3.739 0.963", "Mo -4.059 6.326 0.968", "Mo -5.877 3.753 0.979", "Mo 5.028 7.599 3.174", "Mo 0.480 5.027 3.174", "Mo 1.390 2.454 3.179", "Mo -6.791 2.461 3.179", "Mo 2.299 7.599 3.179", "Mo -3.152 7.608 3.180", "Mo -7.704 5.032 3.181", "Mo 3.211 5.029 3.181", "Mo -4.063 2.458 3.181", "Mo -1.338 2.457 3.181", "Mo -5.881 7.606 3.183", "Mo -9.520 2.457 3.183", "Mo -0.428 7.604 3.183", "Mo -2.244 5.034 3.183", "Mo -4.972 5.034 3.187", "Mo 2.301 3.743 5.404", "Mo -2.246 1.171 5.404", "Mo 0.482 1.167 5.407", "Mo -8.612 3.745 5.407", "Mo 1.388 6.315 5.407", "Mo -4.974 1.173 5.407", "Mo -4.974 8.890 5.410", "Mo -1.336 6.317 5.410", "Mo -5.882 3.747 5.410", "Mo 4.119 6.314 5.411", "Mo -0.429 3.742 5.411", "Mo -6.789 6.320 5.413", "Mo -3.154 3.749 5.413", "Mo -4.060 6.323 5.416", "Mo -2.244 8.892 5.417", "Mo -6.790 2.463 7.616", "Mo 3.208 5.024 7.620", "Mo -1.342 2.453 7.620", "Mo 1.394 2.450 7.627", "Mo 2.293 7.602 7.627", "Mo -4.968 5.040 7.631", "Mo 5.021 7.597 7.631", "Mo 0.480 5.020 7.631", "Mo -7.704 5.038 7.632", "Mo -4.058 2.460 7.632", "Mo -9.522 2.457 7.642", "Mo -0.428 7.603 7.642", "Mo -5.881 7.605 7.647", "Mo -2.245 5.034 7.647", "Mo -3.150 7.611 7.647", "Mo -5.906 3.714 9.825", "Mo 0.477 1.145 9.842", "Mo 1.369 6.302 9.842", "Mo -2.179 8.983 9.853", "Mo 4.015 6.298 9.854", "Mo -0.409 3.639 9.854", "Mo 2.334 3.764 9.864", "Mo -2.238 1.208 9.864", "Mo -8.670 3.747 9.865", "Mo -4.953 1.119 9.865", "Mo -6.736 6.338 9.874", "Mo -3.154 3.805 9.874", "Mo -4.984 8.867 9.886", "Mo -1.354 6.300 9.886", "Mo -4.067 6.314 9.891", "Ru 2.259 7.927 12.030", "Ru 1.712 2.526 12.030", "Ru -5.210 4.698 12.041", "Ru -10.240 2.451 12.110", "Ru -0.194 6.924 12.110", "Ru -2.722 5.703 12.136", "Ru -5.092 7.378 12.136", "Ru -5.551 1.987 12.143", "Ru -7.652 3.473 12.143", "Ru -0.702 1.418 12.155", "Ru 2.020 5.282 12.155", "Ru -2.619 8.361 12.156", "Ru -2.980 2.937 12.165", "Ru -7.613 6.213 12.165", "Ru -0.509 4.292 12.188", "Ru -7.159 8.995 12.188", "Ru -7.102 2.022 14.229", "Ru -4.570 3.221 14.230", "Ru -6.816 4.809 14.230", "Ru 0.677 8.227 14.244", "Ru -9.301 3.707 14.244", "Ru 0.194 2.747 14.246", "Ru 2.974 6.569 14.246", "Ru -4.155 8.666 14.253", "Ru -1.820 7.015 14.253", "Ru 0.012 0.029 14.258", "Ru 0.472 5.493 14.258", "Ru -2.073 4.290 14.259", "Ru -6.639 7.520 14.259", "Ru -4.318 5.959 14.269", "Ru -2.297 1.546 14.285", "Ru 2.672 3.821 14.285", "Ru -5.223 4.679 16.295", "Ru -10.195 2.410 16.303", "Ru -0.248 6.952 16.303", "Ru -2.557 8.449 16.310", "Ru 2.247 7.987 16.321", "Ru 1.772 2.535 16.321", "Ru -5.496 1.930 16.328", "Ru -7.724 3.505 16.328", "Ru -2.742 5.729 16.337", "Ru -5.060 7.368 16.337", "Ru -0.452 4.200 16.341", "Ru 4.559 6.445 16.341", "Ru -0.720 1.452 16.343", "Ru 2.058 5.277 16.343", "Ru -2.998 3.002 16.350", "Ru -7.545 6.218 16.350", "Ru -7.129 1.984 18.390", "Ru -11.719 2.638 18.400", "Ru 0.475 5.591 18.400", "Ru -4.583 3.245 18.424", "Ru -6.788 4.805 18.424", "Ru -1.994 4.211 18.427", "Ru -6.741 7.567 18.427", "Ru -4.120 8.644 18.439", "Ru -1.853 7.040 18.439", "Ru 0.152 2.765 18.443", "Ru 3.005 6.536 18.443", "Ru 0.659 8.274 18.488", "Ru -9.251 3.706 18.488", "Ru -2.314 1.548 18.524", "Ru 2.679 3.805 18.524", "Ru -4.284 6.007 18.559", "Mo -9.599 2.374 20.695", "Mo -0.480 7.502 20.695", "Mo 1.362 2.372 20.704", "Mo 2.231 7.546 20.704", "Mo 4.895 7.469 20.709", "Mo 0.401 4.859 20.709", "Mo -5.050 4.923 20.724", "Mo -5.849 7.529 20.724", "Mo -2.328 5.039 20.724", "Mo -3.186 7.560 20.727", "Mo -6.782 2.475 20.730", "Mo -7.782 4.966 20.730", "Mo -4.100 2.362 20.730", "Mo 3.178 4.976 20.741", "Mo -1.376 2.408 20.741"]}, "run_times": ["search for the interface's forms with the learned potentials PET-MAD-XS and PET-MAD, 2 runs (124 atoms): 632 to 811 s each on 16 vCPUs (AMD EPYC).", "r²SCAN relaxation of a bulk crystal, in our DFT code, 2 runs (2 atoms): 8 to 10 s each on 8 vCPUs (AMD EPYC).", "r²SCAN relaxation, in our DFT code, 4 runs (123 to 125 atoms): 133 to 288 s each on 16 vCPUs (AMD EPYC).", "anneals by molecular dynamics, and relaxations with a learned potential, and not DFT (124 atoms): 414 s on one shared H100.", "r²SCAN relaxation, in our DFT code, 11 runs (124 to 155 atoms): 10 to 21 s each on one H200.", "r²SCAN single point, in our DFT code, 4 runs (124 to 154 atoms): 13 to 84 s each on one H200.", "search for the second interface's translation with the learned potential PET-MAD (154 atoms): 41 s on 8 vCPUs (AMD EPYC).", "search for vacancies and extra atoms with the learned potential PET-MAD (154 atoms): 117 s on 16 vCPUs (Intel Xeon).", "r²SCAN+rVV10 relaxation of a bulk crystal, in our DFT code (2 atoms): 11 s on 8 vCPUs (AMD EPYC).", "r²SCAN+rVV10 single point, in our DFT code, 3 runs (154 atoms): 59 to 99 s each on one H200.", "PBEsol relaxation of a bulk crystal, in our DFT code (2 atoms): 7 s on 8 vCPUs (AMD EPYC).", "PBEsol single point, in our DFT code, 3 runs (154 atoms): 36 to 47 s each on one H200.", "RPBE relaxation of a bulk crystal, in our DFT code (2 atoms): 9 s on 8 vCPUs (AMD EPYC).", "RPBE single point, in our DFT code, 3 runs (154 atoms): 30 to 52 s each on one H200.", "r²SCAN single point, in our DFT code (154 atoms): 103 s on one H100."]}